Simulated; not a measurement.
{"property": "nucleation of a metal on a surface: a small cluster, flat against heaped", "metal": "Re", "atoms": 4, "substrate": "W(110)", "series": ["Re clusters on W(110), by the number of atoms", "Clusters of 4 atoms on W(110), by the metal", "Clusters of 4 Re atoms, by the substrate"], "slab": "The slab was cut from the bulk crystal, and its lowest 48 atoms are held. Its cell has 96 atoms.", "method": "Plane-wave PAW DFT, with a dipole correction, a 3×3 k-mesh and 0.15 eV of Gaussian smearing, from which the energies are extrapolated to none. r²SCAN+rVV10 (cutoff 450 eV) chose the structures. RPBE (420 eV) and PBEsol (420 eV) relaxed those again wherever they give a value, with no wider search. Each of these has its own lattice constant. In the DFT code each final energy had a search for lower electronic states with collinear spins, which doesn't try every magnetic order. There is no spin–orbit, zero-point or thermal term, and no vibrations were calculated. The free atom is in each method's lowest state, which needn't be the real atom's.", "search": "The learned potentials PET-MAD-S v1.6.0 and PET-OMat-S v1.0.0 (with D3) relaxed 256 random, grown and altered starts, and any that split or came within 4.3 Å of its periodic image was dropped. r²SCAN+rVV10 at 450 eV on a 2×2 k-mesh shifted off Γ began to relax 12 of their low structures, and went on with 5, of which 3 had the full settings. A potential also chose some of the relaxations' steps, but every structure here ends on DFT's own forces (at most 0.06 eV/Å, or 0.08 in the other relaxed methods).", "definitions": "A cluster is heaped if an atom sits on top of others, or stands over 1.2 Å above one and clearly further from the slab, so an upright one counts. Any other is called flat, and can be tilted, puckered or even three-dimensional. Either may be a saddle. One under which a bond of the slab has parted counts apart, as reacted. Reactions, alloying and defects weren't searched for. But for their difference, the energies are of the lower of flat and heaped, and a positive binding is a gain.", "known_errors": "This method missed our own marks against measurements. In r²SCAN+rVV10, dimers' binding on metals had a median error of 47% (0.09 eV; always guessing the measured median gives 34%), too strong in 6 of 14, with the right sign in 10 of 11 changes over 0.1 eV. Lone atoms' binding, nearly all on metals, had a median error of 26% (0.53 eV; always guessing the measured median gives 15%), too strong in 21 of 26, with the right sign in 48 of 62 changes over 0.1 eV. Whether the flat cluster of six is the lower gave the observed wetting in 50 of 59 pairs, and wrongly said 'wets' in 9 and 'does not wet' in 0, while guessing that metals alone are wetted gets 50. No nitride, silica or passivated face was among these. A search of twice the effort from another seed, on 25 random pairs of this sort, ended over 0.1 eV lower for 8 of 129 structures and as much higher for 1 (by at most 1.2 eV, or 11% of that one's binding against free atoms). It found 6 forms that the first hadn't, and missed 3. With a denser mesh (and a metal one layer thicker) or a wider sheet, the binding per atom of 12 clusters of four against free atoms moved by at most 0.09 eV (2%). Heaped less flat moved by at most 0.11 eV (10% of its mean size), but for one case whose new search missed the lowest heap, by 2.0 eV.", "energies_eV": {"heaped less flat, for the whole cluster (positive if flat is lower)": {"r²SCAN+rVV10": 2.57, "RPBE": 2.08, "PBEsol": 2.43}, "binding per atom, against lone adatoms": {"r²SCAN+rVV10": 0.15, "RPBE": 0.08, "PBEsol": 0.25}, "binding of the last atom, against a lone adatom": {"r²SCAN+rVV10": 0.43, "RPBE": 0.25, "PBEsol": 0.62}, "energy per atom over the bulk metal": {"r²SCAN+rVV10": 0.86, "RPBE": 0.72, "PBEsol": 0.92}, "binding per atom, against free atoms": {"r²SCAN+rVV10": 7.1, "RPBE": 6.33, "PBEsol": 7.87}, "binding against two clusters, of 2 and 2 atoms": {"r²SCAN+rVV10": 0.89, "RPBE": 0.68, "PBEsol": 1.07}}, "agreement_on_the_sign": {"heaped less flat, for the whole cluster (positive if flat is lower)": "all 3 methods agree", "binding per atom, against lone adatoms": "all 3 methods agree"}, "structures_in_r²SCAN+rVV10": {"surface_cell_ang": [[10.95, -7.74], [7.3, 10.33]], "flat": {"shape": "planar", "raised_atoms": 0, "distances_between_neighbours_ang": [2.49, 2.49, 2.49, 2.49, 3.28], "each_atom's_nearest_in_the_slab_ang": ["W 2.50, W 2.58", "W 2.50, W 2.58", "W 2.56, W 2.56, W 2.76", "W 2.56, W 2.56, W 2.76"], "heights_over_the_clean_slab's_highest_atom_but_H_ang": [1.99, 1.99, 2.03, 2.03], "largest_move_of_a_slab_atom_but_H_ang": 0.1, "bader_charge_e": -1.4, "atoms'_Hirshfeld_moments_muB": [0.0, 0.0, 0.0, 0.0], "moment_of_the_cell_muB": 0.0, "work_function_eV": 4.58, "binding_within_the_cluster_lifted_off_and_frozen_eV": 10.18, "binding_of_that_frozen_cluster_to_the_slab_eV": 18.23, "distance_to_its_periodic_image_ang": 9.4, "atoms_from_its_middle_ang": ["Re -0.95 -1.34 -0.02", "Re 0.95 1.34 -0.02", "Re 1.53 -1.08 0.02", "Re -1.53 1.08 0.02"], "nearest_slab_atoms_ang": ["W -1.84 -2.61 -1.98", "W 1.84 2.61 -1.98", "W 0.91 -2.62 -1.93", "W -0.91 2.62 -1.93", "W -2.78 -0.02 -1.93", "W 2.78 0.02 -1.93", "W 0.00 0.00 -2.02", "W -3.63 2.57 -1.91", "W 3.63 -2.57 -1.91"]}, "heaped": {"shape": "three-dimensional", "raised_atoms": 1, "distances_between_neighbours_ang": [2.4, 2.4, 2.41, 2.9, 2.9, 2.97], "each_atom's_nearest_in_the_slab_ang": ["W 2.46, W 2.53, W 2.60", "W 2.46, W 2.53, W 2.60", "W 3.83", "W 2.50, W 2.50, W 2.64"], "heights_over_the_clean_slab's_highest_atom_but_H_ang": [1.88, 1.88, 3.63, 2.04], "largest_move_of_a_slab_atom_but_H_ang": 0.18, "bader_charge_e": -0.97, "atoms'_Hirshfeld_moments_muB": [0.0, 0.0, 0.0, 0.0], "moment_of_the_cell_muB": 0.0, "work_function_eV": 4.44, "binding_within_the_cluster_lifted_off_and_frozen_eV": 9.48, "binding_of_that_frozen_cluster_to_the_slab_eV": 16.36, "distance_to_its_periodic_image_ang": 9.7, "atoms_from_its_middle_ang": ["Re 1.50 0.76 -0.48", "Re -0.21 -1.67 -0.48", "Re 0.09 -0.06 1.28", "Re -1.39 0.98 -0.32"], "nearest_slab_atoms_ang": ["W 1.03 -0.73 -2.38", "W 0.01 1.90 -2.18", "W -1.79 -0.65 -2.18", "W 2.87 1.95 -2.35", "W -0.89 -3.35 -2.35", "W -2.79 1.98 -2.32", "W 1.84 -3.30 -2.30", "W 3.73 -0.63 -2.30"]}}, "lone_adatom": {"binding_against_the_free_atom_eV": {"r²SCAN+rVV10": 6.95, "RPBE": 6.25, "PBEsol": 7.63}, "in_r²SCAN+rVV10": {"each_atom's_nearest_in_the_slab_ang": ["W 2.41, W 2.41, W 2.77, W 2.77"], "heights_over_the_clean_slab's_highest_atom_but_H_ang": [1.79], "largest_move_of_a_slab_atom_but_H_ang": 0.12, "bader_charge_e": -0.6, "atoms'_Hirshfeld_moments_muB": [0.0], "moment_of_the_cell_muB": 0.0, "work_function_eV": 4.67}}, "free_atom's_unpaired_electrons": {"r²SCAN+rVV10": 5.0, "RPBE": 5.0, "PBEsol": 5.0}, "bulk_metal_cohesive_energy_eV": {"r²SCAN+rVV10": 7.96, "RPBE": 7.04, "PBEsol": 8.79}, "clean_slab_in_r²SCAN+rVV10": {"work_function_eV": 4.98}, "other_runs": "Those of the lone adatom, the clean slab and the other references are in this pair's record of two atoms, and each smaller cluster's in its own.", "run_times": ["search for a cluster's structures on the learned potential PET-MAD-S v1.6.0 (100 atoms): 488 s on 8 vCPUs (AMD EPYC).", "search for a cluster's structures on the learned potential PET-OMat-S v1.0.0 (100 atoms): 658 s on 8 vCPUs (AMD EPYC).", "r²SCAN+rVV10 points of a first look at a cluster (first steps chosen on PET-MAD-S v1.6.0, corrected to them), in the DFT code, 7 runs (100 atoms): 479 to 1,465 s each on 16 vCPUs (AMD EPYC, Intel Xeon, Intel Xeon 6975P-C).", "r²SCAN+rVV10 points of a first look at a cluster (first steps chosen on PET-OMat-S v1.0.0, corrected to them), in the DFT code, 5 runs (100 atoms): 418 to 2,087 s each on 16 vCPUs (AMD EPYC, AMD EPYC 9755, Intel Xeon, Intel Xeon 6975P-C).", "r²SCAN+rVV10 points that relax a cluster (first steps chosen on PET-MAD-S v1.6.0, corrected to them), in the DFT code, 2 runs (100 atoms): 242 to 1,111 s each on 8 vCPUs (AMD EPYC, Intel Xeon).", "r²SCAN+rVV10 points that relax a cluster (first steps chosen on PET-MAD-S v1.6.0, corrected to them), in the DFT code (100 atoms): 2,999 s on 16 vCPUs (Intel Xeon Platinum 8488C).", "r²SCAN+rVV10 points that relax a cluster, with the search for lower states (first steps chosen on PET-MAD-S v1.6.0, corrected to them), in the DFT code, 2 runs (100 atoms): 1,442 to 1,955 s each on 32 vCPUs (AMD EPYC, Intel Xeon).", "r²SCAN+rVV10 points that relax a cluster, with the search for lower states (first steps chosen on PET-OMat-S v1.0.0, corrected to them), in the DFT code (100 atoms): 2,264 s on 32 vCPUs (Intel Xeon).", "RPBE points that relax a cluster, with the search for lower states (first steps chosen on PET-MAD-S v1.6.0, corrected to them), in the DFT code, 2 runs (100 atoms): 251 to 690 s each on 32 vCPUs (AMD EPYC).", "PBEsol points that relax a cluster, with the search for lower states (first steps chosen on PET-MAD-S v1.6.0, corrected to them), in the DFT code, 2 runs (100 atoms): 317 to 564 s each on 32 vCPUs (AMD EPYC, Intel Xeon).", "r²SCAN+rVV10 single points of a cluster lifted off its slab, with the search for lower states, in the DFT code, 2 runs (4 atoms): 116 to 1,132 s each on 8 vCPUs (AMD EPYC, Intel Xeon)."]}